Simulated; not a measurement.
{"formula": "Mn3Ta2S8", "space_group": "Pbam", "property": "orbital make-up of the electronic states", "method": {"name": "r²SCAN, with Löwdin's projections of the states", "program": "our DFT code", "known_error": "In our tests on 61 crystals, our DFT code and VASP agreed within 0.05 eV on a centre and 1 point on a share nine times in ten, but another choice of orbitals often changes a share by 10 to 60% of itself, and typically moves a centre by 0.1 eV, or by 0.3 for an early metal's d and 0.7 for a metal's p."}, "notes": ["Our DFT code projects the states on free atoms' orbitals, made orthogonal by Löwdin's method, and our own script averages over energy, so counts and shares are approximate.", "A shell's centre is the mean energy of the middle 80% of its filled states, over all its element's atoms, and its marks are the means around their 10% and 90% points. Its count includes its share of the bonds, so a formally empty shell has one too.", "Energies are from the Fermi level, and states are counted down to −12 eV, or −17 for Ta 5d and S 3p. A shell may have gaps between its marks, so its centre is a mean and needn't be a level. Weight in a distant band can pull a mark far out, and the centre too.", "Densities of states are of both spins, and are converged to about 5%, except beside narrow peaks and in dips. Those at the Fermi level are averaged over about 0.1 eV, so beside a steep edge they take in its tail.", "The rest of the states lies in shells that aren't named, such as most elements' outer s, or in no orbital, as between the atoms. Most metals' empty p shells aren't projected on, so their neighbours' counts and shares take in part of that weight.", "These states are calculated without spin–orbit coupling, which would split Ta 5d.", "The remaining notes are on the crystal's structure and ground state.", "Without a U, r²SCAN can turn an insulating sulfide or selenide with moments into a metal, as r²SCAN did GaV₄S₈ in our tests, though most such metals had no gap in HSE06 either.", "r²SCAN can give a metal moments that are too large, or that the real one lacks, and can choose the wrong order."], "structure": {"cell": {"a": 10.694, "b": 14.803, "c": 3.337}, "sites": [["Mn", "2a", 0, 0, 0], ["Mn", "4g", 0.1431, 0.2714, 0], ["Ta", "4h", 0.1875, 0.8794, 0.5], ["S", "4g", 0.0207, 0.8451, 0], ["S", "4g", 0.2134, 1.0009, 0], ["S", "4h", 0.0814, 0.3704, 0.5], ["S", "4h", 0.2283, 0.715, 0.5]], "relaxed_in": "r²SCAN", "starting_structure": "a guess, made by putting other elements into another crystal's structure, and relaxing or resizing it with learned potentials"}, "values": {"filled_shells": {"Mn 3d": {"electrons_per_atom": 5.4, "centre_eV": -2.89, "lower_mark_eV": -4.8, "upper_mark_eV": -1.0}, "Ta 5d": {"electrons_per_atom": 3.9, "centre_eV": null, "lower_mark_eV": null, "upper_mark_eV": -0.5}, "S 3p": {"electrons_per_atom": 4.5, "centre_eV": -3.37, "lower_mark_eV": -5.6, "upper_mark_eV": -1.3}}, "states_at_the_fermi_level_per_eV_per_atom": 0.21, "mean_states_per_eV_per_atom_in_ranges_from_the_fermi_level": {"−1.5 to 0 eV": 0.49, "−0.3 to 0 eV": 0.35, "0 to 0.3 eV": 0.073, "0 to 1.5 eV": 0.22}, "shares_at_the_fermi_level_percent": {"Ta 5d": 43, "Mn 3d": 28, "S 3p": 20, "the rest": 9}, "states_at_the_fermi_level_per_eV_per_atom_of_its_element": {"Mn 3d": 0.25, "Ta 5d": 0.58, "S 3p": 0.069}}, "ground_state": {"method": "r²SCAN", "program": "our DFT code", "energy_above_hull_meV_per_atom": 67, "magnetic_order": "ferromagnetic"}, "notes_on_the_results": {"notes": ["Part of Ta 5d lies far down, among the s bands, which pull its lower mark down to −9.9 eV, and can pull its centre too, which comes out at −3.50 eV, so neither is given as a value.", "Within 1.5 eV of the Fermi level the density of states, per eV and atom and averaged over about 0.1 eV, is highest (0.76) at −1.25 eV. It stays above half of that from −1.48 to −0.53 eV. Within 1.5 eV of the Fermi level it is lowest (0.032) at +0.35 eV."]}, "run_times": {"this_property": ["Our DFT code, r²SCAN single point with density of states (26 atoms, 132 k-points, 600-point k-mesh for the density of states, spin-polarised): 3.5 min on 16 vCPUs (AMD EPYC)."]}}